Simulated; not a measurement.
{"formula": "Sr3(SeO3)2I2", "space_group": "C2", "property": "band gap", "method": {"name": "HSE06, without phonons or spin–orbit coupling, but for the values that name the coupling", "program": "dft", "known_error": "In our tests on crystals other than halides to which it gave 4 to 6 eV, HSE06 missed 14 measured band gaps by 0.4 eV on average, nearly always too narrow, and 28 edges of absorption by as much, either way."}, "notes": ["HSE06's band edges were sought on its k-mesh, at points where the ground state's bands lie at or near their edges, and where its own levels pointed to a narrower gap. So a place that symmetry doesn't fix is usually taken from those bands, and is only rough.", "The change that spin–orbit coupling makes to the gap is from HSE06 made self-consistent with it.", "Coordinates of k are in the reciprocal axes of the conventional cell."], "values": {"band_gap_eV": 5.18, "gap_type": "indirect", "valence_top_at": "Γ", "conduction_bottom_at": "near k = (1, 0.31, −0.49)", "least_direct_gap_eV": 5.31, "least_direct_gap_at": "near k = (0, 0.26, 0)", "band_gap_with_spin_orbit_eV": 5.02, "least_direct_gap_with_spin_orbit_eV": 5.15}, "structure": {"cell": {"a": 13.251, "b": 5.703, "c": 7.424, "beta": 94.01}, "sites": [["Sr", "2a", 0, 0, 0], ["Sr", "4c", 0.2114, 0.5476, 0.1864], ["Se", "4c", 0.0959, 0.5458, 0.7633], ["I", "4c", 0.1445, 0.0592, 0.3994], ["O", "4c", 0.0247, 0.5938, 0.1939], ["O", "4c", 0.1328, 0.3082, 0.8966], ["O", "4c", 0.153, 0.7674, 0.895]], "relaxed_in": "r²SCAN", "starting_structure": "a guess, made by putting other elements into another crystal's structure, and relaxing or resizing it with learned potentials"}, "ground_state": {"method": "r²SCAN", "program": "dft", "energy_above_hull_meV_per_atom": 0, "band_gap_eV": 4.44, "band_gap_with_spin_orbit_eV": 4.31, "magnetic_order": "none"}, "run_times": {"this_property": ["HSE06 single point with band energies, 2 runs (13 atoms): 15 s (18 k-points, bands at 2 k-points) and 23 s (30 k-points, bands at 8 k-points) on 16 vCPUs (AMD EPYC).", "HSE06+SOC single point with band energies (13 atoms, 18 k-points, bands at 2 k-points): 1.8 min on 16 vCPUs (AMD EPYC).", "Together these used 39 vCPU-minutes."]}}